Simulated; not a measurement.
{"formula": "RbAuPaTe3", "space_group": "Cmcm", "property": "effective masses", "method": {"name": "r²SCAN+rVV10 without spin–orbit coupling or phonons, as the bare bands' conductivity masses, averaged over each edge's carriers at 300 K", "program": "The DFT code and BoltzTraP2 26.3.1"}, "notes": ["A carrier's mass is the harmonic mean over directions.", "The distance to the next band is the least at one k-point, among the states within 0.1 eV of the edge.", "The masses are averaged over magnetic domains.", "Spin–orbit coupling splits a degenerate valence top, and can make the holes' density-of-states mass lighter.", "The moments are held in their order, which a real crystal may have lost at 300 K. Another order, even of nearly the same energy, can halve or double a heavy mass.", "Values are capped at 50 mₑ. A heavier mass is only rough, and the interpolation's noise can make it far too light.", "In reality an actinide's 5f bands are much changed by spin–orbit coupling and by correlation, which are left out, so the figures for any edge that is made of them are only a rough guide.", "The remaining notes are on the crystal's structure and ground state.", "Few compounds of Pa have been made, so a missing competing phase is likelier than usual.", "A partly filled 5f shell has several states in r²SCAN, and a calculation can end in one that is up to 0.1 eV per atom above the lowest, with another gap and another ranking of the magnetic orders.", "With moments on an open 5f shell, the gap in r²SCAN+rVV10 was typically one to two thirds of HSE06's in our tests, both without spin–orbit coupling, which may narrow them.", "With spin–orbit coupling a gap in r²SCAN+rVV10 is usually too narrow, so it needn't be nearer the real one than the gap without.", "r²SCAN+rVV10 can choose the wrong magnetic order, or give one to a crystal that really has none."], "caution": "Some of these results are doubtful; see the notes after them.", "values": {"electron_mass_mₑ": 6.5, "electron_masses_by_direction_mₑ": {"along a": 2.7, "along b": 17, "along c": 29}, "electron_density_of_states_mass_mₑ": 9.7, "effective_density_of_conduction_states_at_300_K_per_cm3": 7.6e+20, "distance_to_the_next_conduction_band_of_its_spin_eV": 0.0, "hole_mass_mₑ": "over 50", "hole_masses_by_direction_mₑ": {"along a": "over 50", "along c": "over 50", "along b": "over 50"}, "hole_density_of_states_mass_mₑ": 24, "effective_density_of_valence_states_at_300_K_per_cm3": 2.9e+21, "distance_to_the_next_valence_band_of_its_spin_eV": 0.0}, "structure": {"cell": {"a": 4.435, "b": 15.92, "c": 11.471}, "sites": [["Rb", "4c", 0, 0.2469, 0.25], ["Au", "4c", 0, 0.5367, 0.25], ["Pa", "4a", 0, 0, 0], ["Te", "4c", 0, 0.9285, 0.25], ["Te", "8f", 0, 0.3676, 0.5501]], "relaxed_in": "r²SCAN+rVV10", "starting_structure": "a guess, made by putting other elements into another crystal's structure, and relaxing or resizing it with learned potentials"}, "ground_state": {"method": "r²SCAN+rVV10", "program": "dft", "energy_above_hull_meV_per_atom": 0, "magnetic_order": "antiferromagnetic"}, "notes_on_the_results": {"notes": ["Holes: 63 mₑ along a, 120 along c and 1400 along b, with a harmonic mean of 120. Their density-of-states mass, with all bands and valleys, is 23.7 mₑ. Two bands of one spin meet at the edge, to within 5 meV.", "HSE06 puts a band edge in another valley, so the masses may differ from these.", "The gap of these bands, 0.77 eV, is well under HSE06's, 1.67, so their edges may be other states than the real ones, or have other shapes.", "The magnetic cell is twice as large as the crystal's primitive cell. That folds the bands, so the next band can be the same one, brought from another wavevector.", "The remaining notes are on the crystal's structure and ground state.", "The ground state's moments on protactinium are the spins alone, without the orbital moments that spin–orbit coupling brings. The real moments on protactinium, and their order, may be quite different, or they may vanish.", "The ground state's band edges weren't searched for again with spin–orbit coupling, so its gap with that may be too wide."], "on_the_method": {"known_error": "We have no test on magnets or on bands as narrow as its electrons' and holes', whose masses depend strongly on the functional, and whose real carriers often hop as small polarons."}}, "run_times": {"this_property": ["r²SCAN+rVV10 single point with band energies, 6 runs (24 atoms, 60 k-points, spin-polarised): from 98 s (bands at 26 k-points) to 5.4 min (bands at 176 k-points) on 16 vCPUs, summing to 18 min.", "BoltzTraP2, band interpolation and Boltzmann transport (24 atoms, 22 bands, 392 irreducible k-points): 5 s on 4 vCPUs (Intel Xeon).", "Together these used 4.8 vCPU-hours."]}}